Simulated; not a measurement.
{"property": "migration barrier, by several methods", "host": "CaO", "host_structure": "rock-salt", "defect": "vacancy of O", "charge": 2, "unpaired_electrons": 0, "definition": "One hop of an atom of O into the fully charged vacancy, over the shortest distance between two sites of that element (in r²SCAN's perfect crystal, 3.39 Å), counted from the lower of its two ends. It had one elastic band, and no other path or form was sought, so it needn't be the barrier to long-range diffusion. That charge needn't be the stable one.", "in_every_method": "The structures are r²SCAN's, in fixed supercells on the host's r²SCAN lattice, and the other methods' values are at those. A method shares the doubts of those that it builds on. There is no zero-point, thermal or spin–orbit term, and the two functionals have no added dispersion term. The supercells have no spin polarisation. A charged cell has a uniform background, and no correction, which would nearly cancel in a barrier.", "check_against_measurements": "The measured barriers were in cubic halides, LiH, MgO and SrTiO₃, and all but one were under 1 eV, so they say little of other oxides, nitrides or higher charges, whose errors may be several times as large.", "methods": [{"method": "r²SCAN", "program": "dft", "how": "Plane-wave PAW DFT at 520 eV, in 216 sites. The structures were relaxed with Γ alone, and the value is from single points with one mean-value k-point.", "known_error": "It missed 18 measured barriers of vacancies in simple salts and oxides by 0.10 eV on average (at worst 0.34 too low).", "barrier_eV": 1.86, "energies_of_the_band's_images_as_relaxed_eV": [0.0, 0.38, 1.37, 1.84, 1.37, 0.38, 0.0]}, {"method": "HSE06", "program": "dft", "how": "r²SCAN's value, plus the change from r²SCAN to HSE06 in self-consistent single points, in 64 sites at 520 eV with one mean-value k-point.", "known_error": "It missed 18 measured barriers of vacancies in simple salts and oxides by 0.12 eV on average (at worst 0.38 too low).", "barrier_eV": 1.82}, {"method": "RPA+ on r²SCAN's orbitals", "program": "dft", "how": "r²SCAN's value, plus the change from r²SCAN to exact exchange with random-phase correlation and a local short-range correction, evaluated once on r²SCAN's orbitals. That is for the whole cell of 64 sites at 500 eV, without the cores' correlation, at the one k-point (½, ½, 0).", "known_error": "It missed 18 measured barriers of vacancies in simple salts and oxides by 0.09 eV on average (at worst 0.33 too low). Another k-point moved its change by up to 0.24 eV in a test with a small gap, and by 0.03 or less in four others.", "barrier_eV": 2.01, "each_run_with_its_scf": ["9.0 minutes on 32 vCPUs, with 16 GiB", "7.7 minutes on 32 vCPUs, with 16 GiB"]}, {"method": "RPA+ on HSE06's orbitals", "program": "dft", "how": "HSE06's value, plus the change from HSE06 to exact exchange with random-phase correlation and a local short-range correction, evaluated once on HSE06's orbitals. That is for the whole cell of 64 sites at 500 eV, without the cores' correlation, at the one k-point (½, ½, 0).", "known_error": "It missed 18 measured barriers of vacancies in simple salts and oxides by 0.09 eV on average (at worst 0.34 too low). Other k-points moved its change by up to 0.05 eV in five hops in Si and Ge.", "barrier_eV": 2.0, "each_run_with_its_scf": ["12.6 minutes on 32 vCPUs, with 18 GiB", "10.5 minutes on 32 vCPUs, with 18 GiB"]}, {"method": "CCSD(T) embedded in RPA+", "program": "dft", "how": "The value in RPA+ on HSE06's orbitals, plus the change when coupled cluster with singles, doubles and perturbative triples replaces it for 64 electrons on and around 1 O and 7 Ca, in the same cell and at the same k-point. It keeps about 8 to 11 virtual natural orbitals for each occupied one, with an MP2 correction for more. The rest of the crystal stays in RPA+.", "known_error": "It missed 18 measured barriers of vacancies in simple salts and oxides by 0.09 eV on average (at worst 0.34 too low). A larger region or more virtual orbitals moved it by up to 0.03 eV in five simple closed-shell hops.", "barrier_eV": 2.01, "each_run_with_its_scf_and_rpa": ["38.1 minutes on 32 vCPUs, with 39 GiB", "36.6 minutes on 32 vCPUs, with 36 GiB"]}], "warnings_in_those_runs": {"correlation_precision": "With these settings, the correlated method runs partly below double precision."}, "structures": {"about": "r²SCAN's places in the smaller cell, in Å, of the atoms near the change, at the minimum and then at the saddle, where like atoms are paired by nearness. A star marks CCSD(T)'s region.", "unit_cell_ang": [[4.794, 0.0, 0.0], [0.0, 4.794, 0.0], [0.0, 0.0, 4.794]], "supercell_ang": [[9.588, 0.0, 0.0], [0.0, 9.588, 0.0], [0.0, 0.0, 9.588]], "atoms": ["O* 0.00 0.00 0.00 → 1.16 -0.07 1.16", "Ca* 2.35 0.00 -0.23 → 2.61 0.00 -0.30", "Ca* -0.23 0.00 2.35 → -0.30 0.00 2.61", "Ca* -0.04 2.40 -0.04 → 0.03 2.46 0.03", "Ca* -0.04 -2.40 -0.04 → 0.04 -2.44 0.04", "Ca* -2.44 0.00 -0.08 → -2.56 0.00 -0.05", "Ca* -0.08 0.00 -2.44 → -0.05 0.00 -2.56", "Ca* 2.35 -2.58 2.35 → 2.27 -2.44 2.27", "O 2.35 -2.35 0.00 → 2.43 -2.45 -0.12", "O 0.00 -2.35 2.35 → -0.12 -2.45 2.43", "Ca 2.35 2.58 2.35 → 2.28 2.46 2.28", "O 2.35 2.35 0.00 → 2.42 2.43 -0.10", "O 0.00 2.35 2.35 → -0.10 2.43 2.42"]}, "run_times": ["r²SCAN relaxation of the crystal, in the DFT code (8 atoms): 11 s on 16 vCPUs (AMD EPYC).", "r²SCAN relaxation, in the DFT code, 4 runs (63 to 215 atoms): 11 to 38 s each on 16 vCPUs (AMD EPYC).", "r²SCAN elastic band, in the DFT code, 2 runs (63 to 215 atoms): 32 to 101 s each on 32 vCPUs (AMD EPYC).", "r²SCAN single point, in the DFT code, 4 runs (63 to 215 atoms): 8 to 53 s each on 16 vCPUs (AMD EPYC).", "HSE06 single point, in the DFT code, 2 runs (63 atoms): 29 to 30 s each on 16 vCPUs (AMD EPYC).", "RPA+ single point on r²SCAN's orbitals, in the DFT code, 2 runs (63 atoms): 462 to 544 s each on 32 vCPUs (AMD EPYC).", "RPA+ single point on HSE06's orbitals, in the DFT code, 2 runs (63 atoms): 631 to 756 s each on 32 vCPUs (AMD EPYC).", "CCSD(T) within RPA+ single point on HSE06's orbitals, in the DFT code, 2 runs (63 atoms): 2,195 to 2,291 s each on 32 vCPUs (AMD EPYC)."]}